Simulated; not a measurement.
{"material": "Pm-3m PdCu₃(110) on F-43m YPtSb(110)", "family": "metals on semiconductors and insulators", "design": {"substrate": "YPtSb", "film": "PdCu3", "fit": 1}, "method": "One abrupt interface between two stoichiometric slabs in vacuum, at 0 K, with the film strained to the substrate. Indices are on the axes of each space group's standard setting. Each crystal was relaxed beforehand in r²SCAN+rVV10 in VASP. The learned potential PET-MAD ranked its faces and endings, and with D3 chose the arrangement, and but for magnetic metals and some other magnets set the film's thinning and inner displacements and each slab's far face, which DFT holds as they are. r²SCAN+rVV10 in our DFT code (PAW, 480 eV, dipole correction) relaxed up to 6 Å on each side of the interface, and the same atoms of each slab alone, for up to three pairs of endings. The values are those of the pair with the highest work of separation less the cost of its two cuts, which is the potential's less what the bare slabs gain in DFT. Band edges are those of the unstrained bulk crystals in HSE06, plus any spin–orbit shift from r²SCAN in VASP, lined up by the atoms' potentials in each slab's middle, and followed to the interface along any field there.", "check_against_measurements": {"summary": "The barriers were compared with published measurements on 249 pairs, whatever face was measured and with a pair's two barriers related by its measured gap, and were 0.45 eV off for electrons and 0.53 for holes (root mean square), with the largest misses on wide gaps. Their differences between two substrates under one metal beat predicting none, though for electrons only narrowly without the gaps of over 5 eV, but those between two metals on one substrate didn't: they were 0.44 eV off against 0.38, though 70% of those measured at 0.2 eV or more had the right sign. The works were compared with those of 62 pairs, mostly from liquid drops on ceramics or glass and then raised by 28% (the median by which the solid metals' calculated surface energies exceed their liquids' measured surface tensions), and were 0.76 J/m² too high on average, most of all on nitrides, SiC and diamond, and their differences were worse than predicting none (1.04 against 0.54 J/m²). The dipole is unchecked. Where two metals' barriers were calculated to differ by 0.65 eV or more, the measured difference was typically a third of that, so a ranking of metals is the calculation's, and may not hold in real contacts. The 25 electron barriers that were calculated at 0.6 eV or less, with 1.5 eV or more for holes, were 0.5 eV too low on average. About a fifth of the library was added after this comparison: most of its magnets, ordered alloys and semimetals, every crystal of over 24 atoms, and those with Pr, Nd or a noble gas. Eleven electron barriers with those metals, seven of them Cr's, were then 0.77 eV off, or 0.43 without Cr on BN, which was 2.2 eV too low. Three more were stopped unfinished.", "properties": {"electron barrier": {"bar": "missed, with an error in a change of substrate of 0.63 eV, against a bar of 0.40 and 1.31 for predicting no change", "least_change_taken_as_resolved": "0.65 eV"}, "hole barrier": {"bar": "missed, with an error in a change of substrate of 0.80 eV, against a bar of 0.40 and 1.71 for predicting no change", "least_change_taken_as_resolved": "0.8 eV"}}, "failed": {"a barrier's change between two metals on one substrate": "an error of 0.44 eV, against a bar of 0.40 and 0.38 for predicting no change", "work of separation": "an error in a change of 1.04 J/m², against a bar of 0.45 and 0.54 for predicting no change"}}, "known_limit": "Against measurements of liquid metals on crystals with a gap, this method's works of separation did worse than predicting no change. They are those of ideal, clean faces, and can be many times the measured ones, above all on diamond, SiC and nitrides. Our DFT code often warns that a k-mesh, which is shifted off Γ, lacks the crystal's symmetry. For 107 bulk crystals with that warning, the HSE06 gaps were within 0.1 eV of VASP's. Its effect on the slabs is untested.", "warnings": ["Nothing tests how far the two crystals would react in time, or whether this interface could be grown. Other faces, endings or oxygen contents can give very different values."], "caution": "Some of these results are doubtful; see the notes after them.", "substrate": {"formula": "YPtSb", "space_group": "F-43m", "lattice_lengths_A": [6.566, 6.566, 6.566], "face": "(110)", "cells_in_the_ending": 1, "outer_planes_before_relaxing": "YPtSb, YPtSb at 2.3 Å", "on_the_relaxed_bare_face": "each element's outermost atom lies at a depth of 0.0 Å for Sb, 0.1 Å for Y and 0.3 Å for Pt", "hse06_gap_eV": 0.64, "r2scan_rvv10_gap_without_spin_orbit_coupling_eV": 0.53, "spin_orbit_coupling_included": true, "bare_ionisation_energy_eV": 3.64, "bare_electron_affinity_eV": 3.0}, "film": {"formula": "PdCu3", "space_group": "Pm-3m", "lattice_lengths_A": [3.665, 3.665, 3.665], "face": "(110)", "cells_in_the_ending": 1, "outer_planes_before_relaxing": "PdCu, Cu₂ at 1.3 Å, PdCu at 2.6 Å", "on_the_relaxed_bare_face": "each element's outermost atom lies at a depth of 0.0 Å for Pd and 0.0 Å for Cu", "note": "The lattice lengths are the unstrained crystal's, and the bare levels the strained film's.", "bare_work_function_eV": 4.48}, "fit": "3 cells of PdCu₃(110) on 2 of YPtSb(110), with [1-11] along [001], in 61.0 Å² and 120 atoms; the film is strained by +3.4% and +3.4% in the plane and −1.7% along its normal", "values": {"electron_barrier_eV": 0.79, "hole_barrier_eV": -0.15, "work_of_separation_J_per_m2": 2.59, "shortest_distance_across_A": 2.54, "interface_dipole_eV": 0.69}, "standard_errors": {"work_of_separation_J_per_m2": 0.04, "electron_barrier_eV": 0.2, "hole_barrier_eV": 0.2, "interface_dipole_eV": 0.24, "shortest_distance_across_A": 0.01}, "definitions": {"electron_barrier_eV": "The substrate's conduction edge less the Fermi level.", "hole_barrier_eV": "The Fermi level less the substrate's valence edge.", "work_of_separation_J_per_m2": "The energy to part the interface into two relaxed slabs, with the film still strained.", "shortest_distance_across_A": "The shortest distance between an atom of the substrate and one of the film.", "interface_dipole_eV": "How far joining raises the film's levels against the substrate's, from where a common vacuum level puts them.", "standard_errors": "Rough allowances for tied endings, a field in a slab, charge in r²SCAN's bands or a semimetal's gap on the k-mesh. They aren't statistical, and leave out the method's own error."}, "search": ["the learned potential PET-MAD, with D3's dispersion, relaxed 32 placings of 2 pairs of endings, and has a work of separation of 2.77 J/m² for this one", "YPtSb ends, before relaxing and in one cell of its face, in YPtSb, YPtSb at 2.3 Å", "PdCu₃ ends, before relaxing and in one cell of its face, in PdCu, Cu₂ at 1.3 Å, PdCu at 2.6 Å"], "other_endings": ["in the same DFT with PdCu₃ ending in Cu₂, PdCu at 1.3 Å, Cu₂ at 2.6 Å, which ranks 0.07 J/m² behind: electron barrier 0.75 eV, hole barrier −0.11 eV, dipole +0.95 eV and work of separation 2.51 J/m², with a bare work function of 4.70 eV for PdCu₃ and Cu–Sb nearest across (its joined cell's furthest atom, of Cu, moved 0.26 Å; less sure, for charge in r²SCAN's own bands and a negative barrier)", "another pair of endings ties with the first, in this ranking or in the potential's alone, so its values could have come first"], "bonding": "shortest distance across 2.54 Å (Cu–Sb, the film's atom first); contacts within 1.17 times their covalent radii and 0.7 Å of both atoms' shortest: Cu–Sb 3.3 per nm² at 2.54–2.60 Å, Pd–Sb 3.3 per nm² at 2.61–2.65 Å, Cu–Pt 3.3 per nm² at 2.63–2.66 Å, Pd–Pt 3.3 per nm² at 2.71–2.80 Å, Pd–Y 6.6 per nm² at 2.91–3.07 Å, Cu–Y 9.8 per nm² at 2.98–3.12 Å", "structure": {"cell_A": [[0.0, 6.566, 0.0], [-9.285, 0.0, 0.0], [0.0, 0.0, 48.0]], "symbols": "Y Pt Sb Y Pt Sb Y Pt Sb Y Pt Sb Y Pt Sb Y Pt Sb Y Pt Sb Y Pt Sb Y Pt Sb Y Pt Sb Y Pt Sb Y Pt Sb Y Pt Sb Y Pt Sb Y Pt Sb Y Pt Sb Y Pt Sb Y Pt Sb Y Pt Sb Y Pt Sb Cu Cu Pd Cu Cu Cu Pd Cu Cu Cu Pd Cu Cu Cu Pd Cu Cu Cu Pd Cu Cu Cu Pd Cu Cu Cu Pd Cu Cu Cu Pd Cu Cu Cu Pd Cu Cu Cu Pd Cu Cu Cu Pd Cu Cu Cu Pd Cu Cu Cu Pd Cu Cu Cu Pd Cu Cu Cu Pd Cu", "substrate_atoms": 60, "positions_from_the_learned_potential_A": [[-2.32, 3.27, 7.01], [-4.64, 4.96, 7.21], [-2.32, 6.56, 6.91], [-4.64, 0.02, 9.34], [-2.32, 1.68, 9.32], [-4.64, 3.27, 9.34], [-2.32, 3.28, 11.65], [-4.64, 4.92, 11.65], [-2.32, 0.0, 11.65], [-4.64, 6.57, 13.98], [-2.32, 1.64, 13.98], [-4.64, 3.28, 13.98], [-2.32, 3.28, 16.3], [-4.64, 4.92, 16.3], [-2.32, 0.0, 16.3], [-4.64, 0.0, 18.62], [-2.32, 1.64, 18.62], [-4.64, 3.28, 18.62], [-2.32, 3.28, 20.94], [-4.64, 4.92, 20.94], [-2.32, 6.57, 20.94], [-4.64, 0.0, 23.26], [-2.32, 1.64, 23.26], [-4.64, 3.28, 23.26], [-2.3, 3.29, 25.55], [-4.65, 4.95, 25.58], [-2.33, 6.56, 25.61], [-4.67, 6.41, 28.06], [-2.38, 1.57, 27.83], [-4.61, 3.14, 27.73], [-6.96, 3.27, 7.01], [-9.28, 4.96, 7.21], [-6.96, 6.56, 6.91], [-9.28, 0.02, 9.34], [-6.97, 1.68, 9.32], [-0.0, 3.27, 9.34], [-6.96, 3.28, 11.65], [0.0, 4.92, 11.65], [-6.96, 0.0, 11.65], [0.0, 6.57, 13.98], [-6.96, 1.64, 13.98], [0.0, 3.28, 13.98], [-6.96, 3.28, 16.3], [0.0, 4.92, 16.3], [-6.96, 0.0, 16.3], [0.0, 0.0, 18.62], [-6.96, 1.64, 18.62], [0.0, 3.28, 18.62], [-6.96, 3.28, 20.94], [0.0, 4.92, 20.94], [-6.96, 6.57, 20.94], [0.0, 0.0, 23.26], [-6.96, 1.64, 23.26], [0.0, 3.28, 23.26], [-6.96, 3.31, 25.52], [-0.01, 4.98, 25.58], [-6.97, 0.01, 25.6], [-9.26, 6.46, 28.06], [-6.97, 1.63, 27.79], [-9.22, 3.21, 27.76], [-3.14, 2.03, 41.09], [-4.61, 6.52, 41.09], [-3.88, 4.28, 40.07], [-2.33, 6.46, 40.06], [-4.66, 6.45, 38.7], [-3.1, 2.09, 38.7], [-2.33, 6.46, 37.48], [-3.88, 4.27, 37.5], [-3.1, 2.08, 36.23], [-4.65, 6.46, 36.23], [-3.88, 4.27, 34.96], [-2.33, 6.46, 34.96], [-4.65, 6.47, 33.71], [-3.11, 2.09, 33.69], [-2.33, 6.47, 32.43], [-3.86, 4.28, 32.44], [-3.15, 2.09, 31.13], [-4.65, 6.48, 31.17], [-3.81, 4.33, 29.92], [-2.34, 6.52, 29.93], [-6.24, 4.22, 41.09], [-7.7, 2.15, 41.09], [-6.97, 6.46, 40.07], [-5.42, 2.09, 40.06], [-7.75, 2.08, 38.7], [-6.19, 4.28, 38.7], [-5.42, 2.08, 37.48], [-6.97, 6.46, 37.5], [-6.2, 4.27, 36.23], [-7.75, 2.08, 36.23], [-6.97, 6.46, 34.96], [-5.43, 2.08, 34.96], [-7.75, 2.09, 33.7], [-6.19, 4.27, 33.7], [-5.43, 2.1, 32.43], [-6.97, 6.47, 32.46], [-6.15, 4.32, 31.17], [-7.77, 2.07, 31.16], [-6.99, 6.46, 29.96], [-5.56, 2.15, 29.94], [-0.05, 6.41, 41.09], [-1.51, 4.34, 41.09], [-0.78, 2.09, 40.07], [-8.52, 4.28, 40.06], [-1.56, 4.26, 38.7], [-0.0, 6.47, 38.7], [-8.52, 4.27, 37.48], [-0.78, 2.08, 37.5], [-0.01, 6.46, 36.23], [-1.56, 4.27, 36.23], [-0.78, 2.08, 34.96], [-8.52, 4.27, 34.96], [-1.55, 4.28, 33.7], [-0.01, 6.45, 33.71], [-8.49, 4.28, 32.42], [-0.79, 2.1, 32.47], [-0.02, 6.47, 31.17], [-1.53, 4.33, 31.16], [-0.83, 2.12, 29.98], [-8.45, 4.29, 29.93]], "relaxed_positions_A": [[-2.32, 3.27, 7.01], [-4.64, 4.96, 7.21], [-2.32, 6.56, 6.91], [-4.64, 0.02, 9.34], [-2.32, 1.68, 9.32], [-4.64, 3.27, 9.34], [-2.32, 3.28, 11.65], [-4.64, 4.92, 11.65], [-2.32, 0.0, 11.65], [-4.64, 6.57, 13.98], [-2.32, 1.64, 13.98], [-4.64, 3.28, 13.98], [-2.32, 3.28, 16.3], [-4.64, 4.92, 16.3], [-2.32, 0.0, 16.3], [-4.64, 0.0, 18.62], [-2.32, 1.64, 18.62], [-4.64, 3.28, 18.62], [-2.32, 3.28, 20.94], [-4.64, 4.92, 20.94], [-2.32, 6.57, 20.94], [-4.64, 0.0, 23.26], [-2.32, 1.64, 23.26], [-4.64, 3.28, 23.26], [-2.3, 3.27, 25.59], [-4.63, 4.94, 25.56], [-2.33, 6.54, 25.61], [-4.65, 6.4, 28.07], [-2.37, 1.53, 27.83], [-4.61, 3.13, 27.75], [-6.96, 3.27, 7.01], [-9.28, 4.96, 7.21], [-6.96, 6.56, 6.91], [-9.28, 0.02, 9.34], [-6.97, 1.68, 9.32], [-0.0, 3.27, 9.34], [-6.96, 3.28, 11.65], [0.0, 4.92, 11.65], [-6.96, 0.0, 11.65], [0.0, 6.57, 13.98], [-6.96, 1.64, 13.98], [0.0, 3.28, 13.98], [-6.96, 3.28, 16.3], [0.0, 4.92, 16.3], [-6.96, 0.0, 16.3], [0.0, 0.0, 18.62], [-6.96, 1.64, 18.62], [0.0, 3.28, 18.62], [-6.96, 3.28, 20.94], [0.0, 4.92, 20.94], [-6.96, 6.57, 20.94], [0.0, 0.0, 23.26], [-6.96, 1.64, 23.26], [0.0, 3.28, 23.26], [-6.95, 3.3, 25.54], [0.0, 4.97, 25.56], [-6.96, -0.01, 25.6], [-9.25, 6.46, 28.08], [-6.94, 1.6, 27.77], [-9.19, 3.2, 27.78], [-3.17, 2.05, 41.11], [-4.63, 6.55, 41.11], [-3.9, 4.3, 40.09], [-2.35, 6.49, 40.08], [-4.68, 6.47, 38.72], [-3.12, 2.12, 38.72], [-2.35, 6.48, 37.5], [-3.9, 4.29, 37.52], [-3.13, 2.1, 36.25], [-4.68, 6.48, 36.25], [-3.9, 4.29, 34.98], [-2.35, 6.48, 34.98], [-4.67, 6.49, 33.73], [-3.13, 2.11, 33.71], [-2.36, 6.48, 32.45], [-3.88, 4.29, 32.46], [-3.17, 2.08, 31.17], [-4.67, 6.48, 31.19], [-3.84, 4.32, 29.94], [-2.35, 6.51, 29.96], [-6.26, 4.24, 41.11], [-7.72, 2.17, 41.11], [-6.99, 6.48, 40.09], [-5.45, 2.11, 40.08], [-7.77, 2.1, 38.72], [-6.21, 4.3, 38.72], [-5.45, 2.1, 37.5], [-7.0, 6.48, 37.52], [-6.22, 4.29, 36.25], [-7.77, 2.1, 36.25], [-7.0, 6.48, 34.98], [-5.45, 2.1, 34.98], [-7.77, 2.11, 33.72], [-6.21, 4.29, 33.72], [-5.46, 2.1, 32.45], [-7.0, 6.48, 32.47], [-6.18, 4.32, 31.19], [-7.8, 2.08, 31.2], [-7.01, 6.45, 29.98], [-5.58, 2.15, 29.95], [-0.07, 6.43, 41.11], [-1.53, 4.36, 41.11], [-0.8, 2.11, 40.09], [-8.54, 4.3, 40.08], [-1.58, 4.29, 38.72], [-0.02, 6.49, 38.72], [-8.54, 4.29, 37.5], [-0.81, 2.11, 37.52], [-0.03, 6.48, 36.25], [-1.58, 4.29, 36.25], [-0.81, 2.1, 34.98], [-8.54, 4.29, 34.98], [-1.57, 4.3, 33.72], [-0.04, 6.47, 33.73], [-8.51, 4.29, 32.45], [-0.81, 2.11, 32.49], [-0.05, 6.48, 31.2], [-1.56, 4.33, 31.2], [-0.86, 2.11, 30.0], [-8.49, 4.28, 29.97]], "largest_force_eV_per_A": 0.015}, "notes_on_the_results": {"warnings": ["The Fermi level has reached r²SCAN's own valence band, whose carriers hold it back, so the barriers are less sure. The edges are read just behind the relaxed atoms.", "A negative barrier's size isn't reliable, since the edges were corrected after the charge had settled, and the k-mesh misses the band's extremum. It means that there is little or no barrier, and that the other is about the gap."]}, "run_times": ["structure search with the learned potential PET-MAD and D3 (120 atoms): 127 s on 16 vCPUs (Intel Xeon).", "r²SCAN+rVV10 potentials and edges of a bulk crystal in our DFT code (3 atoms): 6 s on 16 vCPUs (AMD EPYC).", "HSE06 band edges of a bulk crystal in our DFT code (3 atoms): 9 s on 16 vCPUs (AMD EPYC).", "r²SCAN+rVV10 relaxation of a slab in our DFT code, 5 runs (60 to 120 atoms): 89 to 1,827 s each on 16 vCPUs (Intel Xeon).", "r²SCAN+rVV10 single point of a slab in our DFT code, 5 runs (60 to 120 atoms): 107 to 611 s each on 16 vCPUs (Intel Xeon)."]}